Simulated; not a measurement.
{"formula": "Na6Ca3P4S16", "space_group": "R3m", "property": "orbital make-up of the electronic states", "method": {"name": "r²SCAN, with Löwdin's projections of the states", "program": "our DFT code", "known_error": "In our tests on 61 crystals, our DFT code and VASP agreed within 0.05 eV on a centre and 1 point on a share nine times in ten, but another choice of orbitals often changes a share by 10 to 60% of itself, and typically moves a centre by 0.1 eV, or by 0.3 for an early metal's d and 0.7 for a metal's p."}, "notes": ["Our DFT code projects the states on free atoms' orbitals, made orthogonal by Löwdin's method, and our own script averages over energy, so counts and shares are approximate.", "A shell's centre is the mean energy of the middle 80% of its filled states, over all its element's atoms, and its marks are the means around their 10% and 90% points. Its count includes its share of the bonds, so a formally empty shell has one too.", "Energies are from the valence-band top, and states are counted down to −17 eV. A shell may have gaps between its marks, so its centre is a mean and needn't be a level. Weight in a distant band can pull a mark far out, and the centre too.", "The shares of the highest filled and the lowest empty state are means over any states that are degenerate with them. Those within 0.3 eV can differ, since a flatter band nearby can outweigh that state.", "The rest of the states lies in shells that aren't named, such as most elements' outer s, or in no orbital, as between the atoms. Most metals' empty p shells aren't projected on, so their neighbours' counts and shares take in part of that weight.", "The empty d shell of Ca is projected on for the shares, and not for the counts.", "The d shell of Ca is wide enough to take in part of the neighbours' states, so its weight in the filled states can be too high.", "The remaining notes are on the crystal's structure and ground state.", "The gap in r²SCAN is typically 20 to 30% too narrow, by our tests."], "values": {"filled_shells": {"P 3p": {"electrons_per_atom": 2.8, "centre_eV": null, "lower_mark_eV": null, "upper_mark_eV": -4.2}, "S 3p": {"electrons_per_atom": 4.8, "centre_eV": -2.13, "lower_mark_eV": -5.4, "upper_mark_eV": -0.5}}, "shares_within_0.3_eV_of_the_valence_band_top_percent": {"S 3p": 96, "Ca 3d": 2, "the rest": 1}, "shares_within_0.3_eV_of_the_conduction_band_bottom_percent": {"S 3p": 39, "Ca 3d": 19, "P 3p": 5, "the rest": 37}, "shares_of_the_highest_filled_state_percent": {"S 3p": 98, "Ca 3d": 1, "the rest": 1}, "shares_of_the_lowest_empty_state_percent": {"S 3p": 42, "Ca 3d": 18, "P 3p": 2, "the rest": 37}}, "structure": {"cell": {"a": 19.101, "c": 6.055}, "sites": [["Na", "18c", 0.0222, 0.2394, 0], ["Ca", "9b", 0.2489, 0.7511, 0.1278], ["P", "3a", 0, 0, 0.8534], ["P", "9b", 0.1608, 0.8392, 0.4354], ["S", "3a", 0, 0, 0.5092], ["S", "9b", 0.0995, 0.9005, 0.3703], ["S", "9b", 0.1722, 0.8278, 0.7689], ["S", "9b", 0.2738, 0.7262, 0.6126], ["S", "18c", 0.0995, 0.3717, 0.2894]], "relaxed_in": "r²SCAN", "starting_structure": "a guess, made by putting other elements into another crystal's structure, and relaxing or resizing it with learned potentials"}, "ground_state": {"method": "r²SCAN", "program": "our DFT code", "energy_above_hull_meV_per_atom": 0, "magnetic_order": "none"}, "notes_on_the_results": {"notes": ["Part of P 3p lies far down, among the s bands, which pull its lower mark down to −12.6 eV, and can pull its centre too, which comes out at −7.52 eV, so neither is given as a value."]}, "run_times": {"this_property": ["Our DFT code, r²SCAN single point with density of states, 2 runs (29 atoms, 5×5×5 k-mesh, 10×10×10 k-mesh for the density of states): 4.9 to 5.3 min each on 16 vCPUs (Intel Xeon).", "Of these, the runs added for the analysis of the shells (methods run: r²SCAN) used 84 vCPU-minutes.", "Of these, the runs added for the analysis of the band edges (methods run: r²SCAN) used 78 vCPU-minutes.", "A calculation may also rest on runs that weren't added for it."]}}